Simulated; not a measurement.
{"property": "cleavage with guests", "host": "Ir", "host_structure": "fcc", "plane": "(1 1 1)", "guest": "Bi on Ir sites", "coverage": "3.91 per nm², which is 1 in 4 of the plane's own cells", "series": ["The cleavage of fcc Ir on (1 1 1), with guests on Ir sites, 1 in 4 cells", "The cleavage of fcc Ir on (1 1 1), with Bi on Ir sites"], "definition": "The guests lie in an ordered sheet at the cut. The work of separation is the energy to part the crystal at a cut, per unit area, and so is the sum of the two new faces' energies. The rigid one moves the two sides apart with no atom relaxed, and the traction is its slope with the opening. The relaxed work's change for each guest is the guest's energy on the new face less that in the crystal, which is the segregation energy in Rice and Wang's theory of embrittlement. A negative one weakens the crystal. The number of guests is fixed, as in a fast fracture, and every cell is neutral. The relaxed work takes them from their lowest form in the crystal to their lowest on a face, and the rigid one parts the crystal as it has relaxed around them. The rigid values are those of one cut. The cut one layer further along, or one that leaves the guests on the other half, can be weaker. Other defects of the same atoms in the crystal, such as an interstitial guest beside a vacancy, weren't searched, and may be lower. The z axis is the plane's normal, so a slab's upper face is (1 1 1).", "method": "r²SCAN in VASP 6.6.1 (a patched build), on 28 sites that are 15.5 Å thick, in a cell of 5.44 × 5.44 Å at 60°, with about 12.5 Å of vacuum once they're apart. The learned potential PET-MAD ranked the plane's cuts, of which r²SCAN's lowest was taken, and searched the clean faces for a reconstruction in this cell. It then relaxed the guest from the faces' outermost Ir sites, and from each sort of Ir site in the crystal, in 22 relaxations. r²SCAN relaxed the lowest forms, and every value and structure here is DFT's. In the crystal the plane's lattice and the cell's lean were held, and its height relaxed on the coarser mesh, so the traction at no opening isn't quite zero. The guest was given no moment of its own in its relaxations. In the guest's relaxations, the host's own atoms were given moments only on a face whose clean form has some. Proposed forms in which a layer peels off, or a whole dense plane of a clean face slides onto other sites, were left out, since in a metastable crystal they begin another phase. The slab's middle, with 4 of its atoms, was held as in the crystal. The rest was relaxed on 25 k-points, and the energy is on 75 k-points, with Methfessel–Paxton smearing of 0.16 eV and, where its faces differ, a dipole correction. A relaxation had that only if the slab has a gap and its two vacuum levels differ by over 1 eV. The closed cell has the same points in the plane, and its cut was opened by lengthening its third vector, with fewer points along that as it opens, which can move the curve's tail by up to 3% of the work. All values are from plane waves to 600 eV and the PAW datasets Ir_sv_GW and Bi_d_GW. Stresses were corrected for the basis's Pulay stress. Moments, parallel on each face, were tried on any d elements among the atoms that lose bonds. A magnetic state is given if it's over 4 meV lower, so where moments are just setting in, a traction can be too high by a few per cent of the peak. PBEsol, RPBE and r²SCAN+rVV10 repeated the key energies, and the traction at r²SCAN's peak, as single points on its structures, strained to their own lattices, but for r²SCAN+rVV10, which is on r²SCAN's. The other functionals had the starting moments of r²SCAN's magnetic states, and tried no others. Bader's charges are from critic2. Neighbours are listed out to 3.32 Å, or to 1.22 times the nearest one's distance if that is more, and gaps are those on the k-mesh. There is no spin–orbit coupling, zero-point motion or temperature.", "known_errors": "On the cases calculated so far, the main method missed its check against published measurements, most of them taken from abstracts or at second hand: against solutes' measured enthalpies of segregation to elements' surfaces, the sign was right in 63 of 69. The size was off by 85% (0.33 eV) at the median of 30, and typically 1.7 times the measured one, and the order was right in 87% of the pairs whose measurements differ by over 30%. In a few tests, a finer k-mesh, a thicker slab or single points in a second code, our DFT code, moved a guest's change in the relaxed work by about 0.01 eV, or under 1% of its cell's work. A harder search of 9 random cases moved none by over 0.01 eV. Those forms are included, but a face, or a guest on a site, may have a lower one too. The changes in the rigid work and the traction depend far more on the guest's form, and on how it lies to the cut: with N in AlN, two equally low forms give the first as 0.0 and −1.0 eV. ", "change_in_the_relaxed_work_eV_per_guest": {"r2SCAN": -3.62, "PBEsol": -3.52, "RPBE": -3.41, "r2SCAN+rVV10": -3.63}, "agreement_on_that_change": "The methods agree on the sign. They span 0.22 eV, or 6% of their mean size.", "change_in_the_relaxed_work_percent": {"r2SCAN": -45.0, "PBEsol": -41.7, "RPBE": -50.3, "r2SCAN+rVV10": -38.5}, "change_in_the_rigid_work_eV_per_guest": {"r2SCAN": -2.16, "PBEsol": -2.14, "RPBE": -1.99, "r2SCAN+rVV10": -2.22}, "change_in_the_peak_traction_percent": {"r2SCAN": -29.1, "PBEsol": -27.5, "RPBE": -30.0, "r2SCAN+rVV10": -27.5}, "agreement_on_the_traction's_change": "The methods agree on the sign. They span 2.5 percentage points, or 9% of their mean size.", "relaxed_work_of_separation_J_per_m2": {"with_guests": {"r2SCAN": 2.77, "PBEsol": 3.1, "RPBE": 2.06, "r2SCAN+rVV10": 3.63}, "clean": {"r2SCAN": 5.04, "PBEsol": 5.33, "RPBE": 4.15, "r2SCAN+rVV10": 5.9}}, "peak_traction_GPa": {"with_guests": {"r2SCAN": 30.1, "PBEsol": 32.4, "RPBE": 26.1, "r2SCAN+rVV10": 32.7}, "clean": {"r2SCAN": 42.5, "PBEsol": 44.7, "RPBE": 37.3, "r2SCAN+rVV10": 45.1}}, "cut": {"bonds_broken_in_the_cell": "12 Ir–Ir of 2.72 Å", "outermost_atoms": "4 Ir on both faces", "gap_between_its_atomic_planes_ang": 2.22}, "perfect_crystal_r2SCAN": {"space_group": "Fm-3m (225)", "conventional_cell_to_which_the_indices_refer": {"a_ang": 3.843}, "atoms": [{"element": "Ir", "neighbours_ang": "12 Ir at 2.718", "bader_charge_e": 0.0}]}, "guest_in_the_crystal_r2SCAN": {"distance_from_the_cut's_middle_ang": 1.17, "neighbours_ang": "6 Ir at 2.718, 6 Ir at 2.836", "bader_charge_e": 1.05, "expansion_along_the_normal_ang": 0.2, "starts_on_the_coarser_mesh": [{"start": "one of the search's", "ended": "as the one given"}], "structure": {"cell_ang": [[5.435, 0.0, 0.0], [2.718, 4.707, 0.0], [-2.718, -1.569, 15.737]], "atoms_ang": ["Ir 1.359 0.785 1.125", "Ir 2.715 1.568 3.399", "Ir 4.077 2.354 5.631", "Ir 5.435 3.138 7.860", "Ir 6.794 3.923 10.033", "Ir 8.128 4.693 12.270", "Ir 2.693 3.153 1.219", "Ir 4.077 3.926 3.399", "Ir 5.435 4.708 5.629", "Ir 6.794 5.493 7.860", "Ir 8.151 6.278 10.090", "Ir 9.512 7.090 12.270", "Ir 10.871 7.845 14.613", "Ir 4.077 0.755 1.219", "Ir 5.438 1.568 3.399", "Ir 6.794 2.353 5.629", "Ir 8.154 3.138 7.860", "Ir 9.512 3.920 10.090", "Ir 10.896 4.693 12.270", "Ir 12.230 5.492 14.613", "Ir 5.461 3.153 1.219", "Ir 6.794 3.923 3.456", "Ir 8.154 4.708 5.629", "Ir 9.512 5.492 7.858", "Ir 10.873 6.278 10.090", "Ir 12.230 7.061 12.364", "Ir 13.589 7.845 14.613", "Bi 9.512 5.492 14.613"]}}, "guest_on_a_face_r2SCAN": {"face": "upper", "height_over_the_host's_outermost_atom_ang": 1.16, "neighbours_ang": "3 Ir at 2.835, 3 Ir at 3.072", "bader_charge_e": 0.67, "work_function_eV": {"upper_face": 4.16, "lower_face": 5.53}, "starts_on_the_coarser_mesh": [{"start": "one of the search's", "ended": "as the one given"}], "structure": {"cell_ang": [[5.435, 0.0, 0.0], [2.718, 4.707, 0.0], [0.0, 0.0, 25.8]], "atoms_ang": ["Ir 1.360 0.784 6.298", "Ir 2.718 1.569 8.461", "Ir 4.077 2.353 10.673", "Ir 5.436 3.138 12.907", "Ir 6.795 3.922 15.112", "Ir 8.160 4.711 17.328", "Ir 2.721 3.138 6.298", "Ir 4.078 3.922 8.461", "Ir 5.433 4.709 10.671", "Ir 6.795 5.491 12.907", "Ir 8.155 6.279 15.130", "Ir 9.514 7.053 17.328", "Ir 10.810 7.732 19.501", "Ir 4.076 0.787 6.298", "Ir 5.436 1.568 8.461", "Ir 6.795 2.350 10.671", "Ir 8.154 3.138 12.907", "Ir 9.509 3.921 15.130", "Ir 10.864 4.710 17.328", "Ir 12.359 5.494 19.501", "Ir 5.435 3.135 6.298", "Ir 6.795 3.922 8.467", "Ir 8.157 4.708 10.671", "Ir 9.513 5.491 12.907", "Ir 10.874 6.274 15.130", "Ir 12.231 7.060 17.399", "Ir 13.523 7.955 19.501", "Bi 9.513 5.491 20.656"]}}, "clean_slab_r2SCAN": {"work_function_eV": 5.52, "largest_move_from_the_crystal's_sites_ang": 0.06}, "rigid_opening_with_guests_r2SCAN": {"columns": ["opening_ang", "energy_J_per_m2", "traction_GPa"], "rows": ["0 | 0.0 | 0.35", "0.25 | 0.406 | 26.5", "0.45 | 0.989 | 30.1", "0.65 | 1.572 | 27.5", "0.9 | 2.189 | 21.7", "1.4 | 2.997 | 11.4", "2.2 | 3.527 | 3.41", "apart | 3.762 | –"]}, "rigid_opening_clean_r2SCAN": {"columns": ["opening_ang", "energy_J_per_m2", "traction_GPa"], "rows": ["0 | 0.0 | 0.13", "0.25 | 0.559 | 36.9", "0.45 | 1.374 | 42.5", "0.65 | 2.193 | 38.8", "0.9 | 3.059 | 30.3", "1.4 | 4.162 | 15.0", "2.2 | 4.844 | 4.21", "apart | 5.117 | –"]}, "run_times": ["r²SCAN relaxation of the crystal, in VASP (1 atoms): 229 s on 16 vCPUs (AMD EPYC).", "a search of cuts and their faces on the learned potential PET-MAD (7 atoms): 72 s on 16 vCPUs (Intel Xeon).", "r²SCAN relaxation of a slab, in VASP (7 atoms): 129 s on 16 vCPUs (AMD EPYC).", "r²SCAN trial of moments, in VASP (7 atoms): 237 s on 16 vCPUs (Intel Xeon).", "r²SCAN relaxation of a slab, from a shake, in VASP (7 atoms): 463 s on 16 vCPUs (Intel Xeon).", "a search of faces in a wider cell on the learned potential PET-MAD (28 atoms): 228 s on 16 vCPUs (AMD EPYC).", "r²SCAN relaxation of a slab, in VASP, 2 runs (28 atoms): 318 to 1,989 s each on 32 vCPUs (AMD EPYC).", "r²SCAN trial of moments, in VASP (28 atoms): 802 s on 32 vCPUs (AMD EPYC).", "r²SCAN relaxation of a slab, from a shake, in VASP (28 atoms): 2,228 s on 32 vCPUs (AMD EPYC).", "a search of a guest's sites on the learned potential PET-MAD (28 atoms): 163 s on 16 vCPUs (Intel Xeon).", "r²SCAN single point of the closed cell, in VASP, 3 runs (28 atoms): 291 to 1,004 s each on 32 vCPUs (AMD EPYC).", "r²SCAN single point of a slab, in VASP, 4 runs (28 atoms): 867 to 3,062 s each on 32 vCPUs (AMD EPYC, Intel Xeon).", "r²SCAN single point of a partly opened cut, in VASP, 12 runs (28 atoms): 610 to 1,535 s each on 32 vCPUs (AMD EPYC, Intel Xeon).", "PBEsol relaxation of the crystal, in VASP (1 atoms): 30 s on 16 vCPUs (AMD EPYC).", "PBEsol single point of the closed cell, in VASP, 2 runs (28 atoms): 295 to 362 s each on 32 vCPUs (AMD EPYC).", "PBEsol single point of a slab, in VASP, 4 runs (28 atoms): 320 to 1,258 s each on 32 vCPUs (AMD EPYC, Intel Xeon).", "PBEsol single point of a partly opened cut, in VASP, 2 runs (28 atoms): 283 to 498 s each on 32 vCPUs (AMD EPYC, Intel Xeon).", "RPBE relaxation of the crystal, in VASP (1 atoms): 33 s on 16 vCPUs (AMD EPYC).", "RPBE single point of the closed cell, in VASP, 2 runs (28 atoms): 279 to 494 s each on 32 vCPUs (AMD EPYC).", "RPBE single point of a slab, in VASP, 4 runs (28 atoms): 313 to 1,407 s each on 32 vCPUs (AMD EPYC, Intel Xeon).", "RPBE single point of a partly opened cut, in VASP, 2 runs (28 atoms): 412 to 638 s each on 32 vCPUs (AMD EPYC).", "r²SCAN+rVV10 single point of the closed cell, in VASP, 2 runs (28 atoms): 389 to 980 s each on 32 vCPUs (AMD EPYC, Intel Xeon).", "r²SCAN+rVV10 single point of a slab, in VASP, 4 runs (28 atoms): 949 to 2,437 s each on 32 vCPUs (AMD EPYC, Intel Xeon).", "r²SCAN+rVV10 single point of a partly opened cut, in VASP, 2 runs (28 atoms): 936 to 949 s each on 32 vCPUs (AMD EPYC, Intel Xeon).", "r²SCAN relaxation of the crystal with its guest, in VASP (28 atoms): 970 s on 32 vCPUs (AMD EPYC)."]}